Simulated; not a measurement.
{"series": "Adsorption of the chlorosilanes on hydroxylated monoclinic ZrO₂(-111), with 4.5 bridging OH per nm², beyond DFT", "what_changes": "the number of Cl", "about": "These values are gathered from the members' own records, and the series may have further members that aren't given here. A pair of members is compared in the methods that have both. The methods disagree on it if two put it in opposite orders, each by more than any stated margin, and it's otherwise too close to tell if one is within that margin. Signs are counted likewise. A percentage is null where the mean size is within the margin. Agreement between methods doesn't show that they're right.", "quantities": [{"quantity": "adsorption energy, in eV", "methods_and_checks": ["Plane-wave PAW DFT, with one adsorbate in a periodic slab's cell. A learned potential proposed the poses, r²SCAN+rVV10 relaxed the best, and the other functionals took its lowest structure, which they relaxed again on metals and left as it was elsewhere, so another form may be lower in them. Each value is for the lowest structure found in which the adsorbate stays whole, counted from the clean slab and the free adsorbate, and is negative for binding. A member that reacted in every start, or in effect in its lowest structure, is missing. Reactions weren't searched for and no barrier was calculated, so a member with no remark on a lower product may be only metastable too. Members can also differ in their cell, as each one's coverage shows, and unlike surfaces in their slab's thickness and in how fully they're ended. The methods beyond DFT are single points on r²SCAN+rVV10's structures. The RPA takes the whole slab and PBEsol's orbitals, and rSE adds renormalised single excitations. A CCSD(T)-corrected value is RPA+rSE's on the slab, or failing that r²SCAN+rVV10's, plus CCSD(T)'s difference from it on a capped cluster."], "members": [{"member": "SiH4", "note": "0.8 per nm²; H bonded to the surface's Zr at 2.04 Å, with 1 Zr–O bond of the slab opened; in r²SCAN+rVV10 its class is unchecked against measurements; in RPA+rSE its class is unchecked against measurements", "RPA+rSE": -0.55, "RPA": -0.53, "r²SCAN+rVV10": -0.84, "rev-vdW-DF2": -0.53, "RPBE-D3": -0.41, "HSE06-D3": -1.15, "ωB97M-V": -0.77}, {"member": "SiH2Cl2", "note": "0.8 per nm²; Si bonded to the surface's O at 1.79 Å, hydrogen-bonded, with 1 Zr–O bond of the slab opened; the search also met a lower product of a reaction, at -1.94 eV in r²SCAN+rVV10; in r²SCAN+rVV10 its class is unchecked against measurements; in RPA+rSE its class is unchecked against measurements", "RPA+rSE": -1.59, "RPA": -1.49, "r²SCAN+rVV10": -1.85, "rev-vdW-DF2": -1.5, "RPBE-D3": -1.36, "HSE06-D3": -2.18, "ωB97M-V": -1.9}, {"member": "SiCl4", "note": "0.8 per nm²; Cl bonded to the surface's Zr at 2.67 Å, hydrogen-bonded, with 1 Si–Cl bond much stretched, with 1 Zr–O bond of the slab opened; in r²SCAN+rVV10 its class is unchecked against measurements; its own record has a doubt; in RPA+rSE its class is unchecked against measurements", "RPA+rSE": -2.01, "RPA": -1.91, "r²SCAN+rVV10": -2.27, "rev-vdW-DF2": -1.88, "RPBE-D3": -1.59, "HSE06-D3": -2.68, "ωB97M-V": -2.42}], "agreement": {"margin": 0.05, "all methods": {"on_each_member's_sign": {"agree": 3, "disagree": 0}, "on_each_pair's_order": {"agree": 3, "disagree": 0}}, "RPA against RPA+rSE": {"on_each_member's_sign": {"agree": 3, "disagree": 0}, "on_each_pair's_order": {"agree": 3, "disagree": 0}, "mean_difference": 0.0733, "mean_absolute_difference_as_percent_of_the_mean_size": 5.3, "mean_absolute_difference_in_changes_between_members_as_percent_of_their_mean_size": 5.5}, "r²SCAN+rVV10 against RPA+rSE": {"on_each_member's_sign": {"agree": 3, "disagree": 0}, "on_each_pair's_order": {"agree": 3, "disagree": 0}, "mean_difference": -0.27, "mean_absolute_difference_as_percent_of_the_mean_size": 19.5, "mean_absolute_difference_in_changes_between_members_as_percent_of_their_mean_size": 2.1}, "rev-vdW-DF2 against RPA+rSE": {"on_each_member's_sign": {"agree": 3, "disagree": 0}, "on_each_pair's_order": {"agree": 3, "disagree": 0}, "mean_difference": 0.08, "mean_absolute_difference_as_percent_of_the_mean_size": 5.8, "mean_absolute_difference_in_changes_between_members_as_percent_of_their_mean_size": 7.5}, "RPBE-D3 against RPA+rSE": {"on_each_member's_sign": {"agree": 3, "disagree": 0}, "on_each_pair's_order": {"agree": 3, "disagree": 0}, "mean_difference": 0.263, "mean_absolute_difference_as_percent_of_the_mean_size": 19.0, "mean_absolute_difference_in_changes_between_members_as_percent_of_their_mean_size": 19.2}, "HSE06-D3 against RPA+rSE": {"on_each_member's_sign": {"agree": 3, "disagree": 0}, "on_each_pair's_order": {"agree": 3, "disagree": 0}, "mean_difference": -0.62, "mean_absolute_difference_as_percent_of_the_mean_size": 44.8, "mean_absolute_difference_in_changes_between_members_as_percent_of_their_mean_size": 5.5}, "ωB97M-V against RPA+rSE": {"on_each_member's_sign": {"agree": 3, "disagree": 0}, "on_each_pair's_order": {"agree": 3, "disagree": 0}, "mean_difference": -0.313, "mean_absolute_difference_as_percent_of_the_mean_size": 22.7, "mean_absolute_difference_in_changes_between_members_as_percent_of_their_mean_size": 13.0}}}]}